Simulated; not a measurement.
{"formula": "La3Pd3In2Sn", "space_group": "Amm2", "property": "plasma frequency and Fermi velocity", "method": {"name": "r²SCAN", "program": "The DFT code and BoltzTraP2 26.3.1", "known_error": "In our tests on 28 metals, its plasma frequencies missed the measured ones by 13% in the median and were mostly too high, most of all in the magnets Fe and FeSn, at 1.7 and 2.6 times the measured."}, "notes": ["BoltzTraP2 interpolated the bands from 443 irreducible k-points. The sums over the Fermi surface are at 300 K, without spin–orbit coupling. The plasma frequency is Drude's, unscreened. All electrons are taken to have one mean free path λ, which isn't calculated. Correlations that make electrons heavier are left out."], "structure": {"cell": {"a": 4.27, "b": 13.241, "c": 7.668}, "sites": [["La", "2a", 0, 0, 0], ["La", "4d", 0, 0.2071, 0.3738], ["Pd", "2a", 0, 0, 0.5779], ["Pd", "4e", 0.5, 0.1663, 0.0826], ["In", "4e", 0.5, 0.1211, 0.7052], ["Sn", "2b", 0.5, 0, 0.3402]], "relaxed_in": "r²SCAN", "starting_structure": "a guess, made by putting other elements into another crystal's structure, and relaxing or resizing it with learned potentials"}, "values": {"plasma_frequency_eV": 3.07, "rms_fermi_velocity_1e5_m_per_s": 3.67, "resistivity_times_mean_free_path_1e-16_ohm_m2": 21.1, "lowest_plasma_frequency_eV": 2.62, "highest_plasma_frequency_eV": 3.73, "resistivity_times_mean_free_path_along_best_axis_1e-16_ohm_m2": 14.4, "resistivity_times_mean_free_path_along_worst_axis_1e-16_ohm_m2": 29.4}, "ground_state": {"method": "r²SCAN", "program": "dft", "energy_above_hull_meV_per_atom": 0, "magnetic_order": "none"}, "notes_on_the_results": {"notes": ["The plasma frequency is 3.73 eV along a, 2.76 along b and 2.62 along c, with a root mean square of 3.07. On their own k-mesh, these sums have 0.65 states per eV and atom at the Fermi level.", "The resistivity times λ is 14.4 × 10⁻¹⁶ Ω m² along a, 25.6 along b and 29.4 along c, with a harmonic mean of 21.1."]}, "run_times": {"this_property": ["r²SCAN single point with band energies (9 atoms, 225 k-points, bands at 72 k-points): 48 s on 4 vCPUs (AMD EPYC).", "r²SCAN single point with band energies, 4 runs (9 atoms, 225 k-points): from 19 s (bands at 176 k-points) to 37 s (bands at 320 k-points) on 16 vCPUs (AMD EPYC), summing to 1.9 min.", "BoltzTraP2, band interpolation and Boltzmann transport, 3 runs (9 atoms, 6 bands): from 4 s (72 irreducible k-points) to 4 s (443 irreducible k-points) on 4 vCPUs (Intel Xeon), summing to 12 s.", "Together these used 35 vCPU-minutes."]}}